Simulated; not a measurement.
{"title": "Diffusion of Zn through W₂C, as an interstitial", "series": ["Guests in W₂C, between the sites", "Zn in conducting carbides, between the sites"], "method": "Plane-wave PAW DFT in our DFT code, in a neutral periodic cell of the ideal crystal, of fixed size, at 0 K, with no zero-point energy or spin–orbit coupling. The learned potential PET-OMat-S 1.0 proposed starting structures, and gives none of the values. r²SCAN relaxed them with quicker settings: a 2×2×2 k-mesh, a smearing of 0.2 eV, coarser grids, larger cores for a host's late metals, and plane waves that fade out around 390 eV. r²SCAN's energies are single points at those structures, on a 6×6×6 mesh (interpolated from a coarser one) with that cutoff at 390 eV and a search for lower electronic and magnetic states, and are extrapolated from a smearing of 0.1 eV to none. PBEsol, RPBE and optB86b-vdW gave single points on the coarse mesh, with spin only where r²SCAN has moments and with those structures stretched to each one's own lattice, and take r²SCAN's correction for the mesh.", "search": "The potential found 27 forms and tried 100 paths between them. r²SCAN then made 20 relaxations, screened the saddles that could matter by single points, and made 6 climbing-image elastic bands, from bent starts. No saddle's vibrations were calculated. The search lets the guest push out a host atom that stays near, but adds no other defect to the ideal crystal. This is diffusion through the perfect lattice, while in a real film grain boundaries are often much faster.", "definitions": "The migration barrier is the highest saddle of the lowest path found on which the guest can travel without end, over the defect's lowest form. The highest saddle over the guest's own element is the solution energy plus the barrier. The guest comes from hexagonal close-packed Zn. The host's formation energy takes its carbon from diamond. A relaxation volume is by how much the defect would swell the crystal at a fixed shape (which the bulk modulus also assumes), and directions are on the conventional cell's three axes.", "known_errors": "Interstitials' barriers in compounds haven't been checked against measurements. In tests, a final mesh 1.6 times as dense moved 9 barriers by 0.01 eV on average (0.4% of their size, and 0.03 eV at most), and 21 vacancies' formation energies by 0.03 eV on average (1.4% of their size, and 0.13 eV at most). Cells of twice the size moved 14 barriers by 0.09 eV on average (3.0% of their size, and 0.39 eV at most), and 12 vacancies' formation energies by 0.07 eV on average (2.3% of their size, and 0.29 eV at most). VASP in our DFT code's place moved 7 barriers by 0.01 eV on average (0.3% of their size, and 0.02 eV at most), and 4 vacancies' formation energies by 0.01 eV on average (0.3% of their size, and 0.02 eV at most). The search can miss a lower path or form. Of 53 routes that a test searched again, twice as hard and with other potentials, 4 ended with a saddle or a resting form over 0.1 eV lower, and 2 with one that much higher, by up to 23% of the barrier. ", "host": {"name": "W₂C", "structure": "ε-Fe₂N type, a hexagonal metal with half its octahedral holes filled", "space_group": "P-31m (162)", "r²SCAN lattice constants, Å": [5.226, 5.226, 4.745], "r²SCAN bulk modulus, GPa": 352, "supercell": "108 sites, at least 11.48 Å from their images", "formation energy, eV per atom": {"r²SCAN": -0.03, "PBEsol": -0.08, "RPBE": -0.05, "optB86b-vdW": -0.07}, "r²SCAN mean Bader charges, e": {"W": 0.89, "C": -1.78}, "r²SCAN chemical potentials, in eV from the pure elements'": {"W-rich": {"W": 0.0, "C": -0.08}, "C-rich": {"W": -0.04, "C": 0.0}}}, "values": {"migration barrier, eV": {"r²SCAN": 1.61, "PBEsol": 1.68, "RPBE": 1.52, "optB86b-vdW": 1.6}, "solution energy, eV": {"r²SCAN": 4.24, "PBEsol": 4.12, "RPBE": 4.36, "optB86b-vdW": 4.02}, "highest saddle over the guest's own element, eV": {"r²SCAN": 5.86, "PBEsol": 5.81, "RPBE": 5.88, "optB86b-vdW": 5.62}, "directions": "That barrier is for travel within the (0 0 1) plane or any equivalent.", "migration barrier in all three dimensions, eV": {"r²SCAN": 2.81, "PBEsol": 3.05, "RPBE": 2.68, "optB86b-vdW": 2.9}, "agreement": "r²SCAN, PBEsol, RPBE and optB86b-vdW put the migration barrier from 1.52 to 1.68 eV, a spread of 10% of r²SCAN's value."}, "rates": {"about": "Each is log₁₀ of a rate in s⁻¹, as ν exp(−E/kT) with that functional's energy. ν is 3 THz, the frequency in a sine-shaped well of the limiting hop's r²SCAN height, length and mass. That leaves out the entropy and the number of equivalent hops, which can add two or more decades, and an error of 0.1 eV is 0.75 decades at 400 °C.", "one interstitial's passages over the highest saddle": {"100 °C": {"r²SCAN": -9.3, "PBEsol": -10.2, "RPBE": -8.1, "optB86b-vdW": -9.1}, "400 °C": {"r²SCAN": 0.4, "PBEsol": -0.1, "RPBE": 1.1, "optB86b-vdW": 0.5}, "800 °C": {"r²SCAN": 4.9, "PBEsol": 4.6, "RPBE": 5.3, "optB86b-vdW": 5.0}}}, "the lowest form, in r²SCAN": {"form": "The guest lies off the sites, 2.11 Å from the nearest.", "guest's nearest atoms' distances, Å": {"C": [2.27, 2.27], "W": [2.44, 2.44, 2.44, 2.44, 2.44, 2.44]}, "guest's Bader charge, e": -0.09, "guest's Bader volume, Å³": 10.7, "guest's moment, μB": 0.0, "relaxation volume, Å³": 11.6, "atoms around the guest (x y z from it, Å)": "C 0.00 0.00 2.27; C 0.00 0.00 -2.27; W -1.01 1.75 -1.36; W -1.01 -1.75 -1.36; W 2.02 0.00 -1.36; W -2.02 0.00 1.36; W 1.01 -1.75 1.36; W 1.01 1.75 1.36; C -2.61 -1.51 0.00; C 0.00 -3.02 0.00; C -2.61 1.51 0.00; C 0.00 3.02 0.00; C 2.61 1.51 0.00; C 2.61 -1.51 0.00"}, "the highest saddle, in r²SCAN": {"on a hop in which": "the guest moves 3.01 Å", "guest's nearest atoms' distances, Å": {"W": [2.25, 2.25, 2.6, 2.6, 2.6, 2.6], "C": [2.66, 2.67, 2.88, 2.88, 2.89, 2.89]}, "guest's Bader charge, e": -0.18, "guest's Bader volume, Å³": 11.5, "guest's moment, μB": 0.0, "relaxation volume, Å³": 14.6, "atoms around the guest (x y z from it, Å)": "W -1.43 0.00 1.74; W 1.43 0.00 -1.74; W -1.74 -1.49 -1.23; W -1.74 1.49 -1.23; W 1.75 -1.49 1.21; W 1.75 1.49 1.21; C -2.66 0.00 -0.01; C 2.67 0.00 0.00; C -0.06 -1.50 2.45; C -0.06 1.50 2.45; C 0.07 1.50 -2.47; C 0.07 -1.50 -2.47; W -0.85 -2.98 1.21; W -0.85 2.98 1.21; W 0.86 -2.98 -1.22; W 0.86 2.98 -1.22"}, "path": {"about": "Energies here are r²SCAN's with the quicker settings, over form A, which is the lowest with the final ones. These hops can be repeated without end, and each round advances the guest by 2.61 Å along [1 1 0] on average.", "forms": {"A": {"energy, eV": 0.0, "form": "The guest lies off the sites, 2.11 Å from the nearest."}, "B": {"energy, eV": 0.56, "form": "The guest lies off the sites, 2.1 Å from the nearest."}}, "hops": [{"from": "B", "to": "B", "in which": "the guest moves 3.01 Å", "top, eV": 1.69}]}, "run_times": ["r²SCAN relaxation of the perfect supercell, in our DFT code (108 atoms): 67 s on 16 vCPUs (AMD EPYC).", "r²SCAN single points at the full cutoff, on the fine mesh with a search for lower electronic states, and on the coarse mesh, in our DFT code (108 atoms): 390 s on 32 vCPUs (AMD EPYC).", "single points in PBEsol, RPBE, optB86b-vdW, in our DFT code (108 atoms): 149 s on 8 vCPUs (AMD EPYC).", "relaxations of a reference crystal or molecule in each functional, in our DFT code, 8 runs (1 to 9 atoms): 4 to 70 s each on 8 vCPUs (AMD EPYC).", "a search for forms and paths with the learned potential PET-OMat-S 1.0, which only proposes structures (109 atoms): 2,098 s on 8 vCPUs (AMD EPYC).", "a stretch of the search for the lowest path, which is many r²SCAN relaxations and elastic bands, in our DFT code (109 atoms): 177 s on one H100.", "r²SCAN single points at the full cutoff, on the fine mesh with a search for lower electronic states, and on the coarse mesh, in our DFT code, 3 runs (109 atoms): 28 to 30 s each on one H100.", "single points in PBEsol, RPBE, optB86b-vdW, in our DFT code (109 atoms): 19 s on one H100."]}